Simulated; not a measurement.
{"material": "I-42d MgGeP₂(001) on P4₂/nmc HfO₂(001)", "family": "junctions of semiconductors and insulators", "design": {"substrate": "HfO2 P4_2/nmc", "film": "MgGeP2", "fit": 1}, "method": "One abrupt interface between two stoichiometric slabs in vacuum, at 0 K, with the film strained to the substrate. Indices are on the axes of each space group's standard setting. Each crystal was relaxed beforehand in r²SCAN+rVV10 in VASP. The learned potential PET-MAD ranked its faces and endings, and with D3 chose the arrangement, and but for magnetic metals and some other magnets set the film's thinning and inner displacements and each slab's far face, which DFT holds as they are. r²SCAN+rVV10 in our DFT code (PAW, 480 eV, dipole correction) relaxed up to 6 Å on each side of the interface, and the same atoms of each slab alone, for up to three pairs of endings. The values are those of the pair with the highest work of separation less the cost of its two cuts, which is the potential's less what the bare slabs gain in DFT. Band edges are those of the unstrained bulk crystals in HSE06, plus any spin–orbit shift from r²SCAN in VASP, lined up by the atoms' potentials in each slab's middle, and followed to the interface along any field there.", "check_against_measurements": {"summary": "The valence offsets were compared with published measurements on 103 pairs, whatever face was measured, and the conduction offsets on 40, many of them derived from measured gaps. They were 0.91 and 0.93 eV off (root mean square). Half of the valence offsets were within 0.38 eV, but 19 missed by over 1 eV, and the worst by 3.9 eV. Sorted afterwards, those with a face that is said to be made neutral by a partly filled plane, or with a warning of a field, did no better than predicting no change, and those with a gap of over 6 eV were about 1.2 eV off. The work and the dipole are unchecked. About a fifth of the library was added after this comparison: most of its magnets, ordered alloys and semimetals, every crystal of over 24 atoms, and those with Pr, Nd or a noble gas.", "properties": {"valence offset": {"bar": "missed, with a mean error in a change of 0.92 eV, against a bar of 0.35 and 1.76 for predicting no change", "least_change_taken_as_resolved": "0.95 eV"}, "conduction offset": {"bar": "missed, with a mean error in a change of 0.70 eV, against a bar of 0.35 and 1.42 for predicting no change", "least_change_taken_as_resolved": "0.95 eV"}}}, "known_limit": "Our DFT code often warns that a k-mesh, which is shifted off Γ, lacks the crystal's symmetry. For 107 bulk crystals with that warning, the HSE06 gaps were within 0.1 eV of VASP's. Its effect on the slabs is untested.", "warnings": ["Nothing tests how far the two crystals would react in time, or whether this interface could be grown. Other faces, endings or oxygen contents can give very different values."], "caution": "Some of these results are doubtful; see the notes after them.", "substrate": {"formula": "HfO2", "space_group": "P4_2/nmc", "lattice_lengths_A": [3.564, 3.564, 5.152], "face": "(001)", "cells_in_the_ending": 1, "outer_planes_before_relaxing": "O, Hf at 1.0 Å, O at 2.1 Å, O at 2.6 Å", "on_the_relaxed_bare_face": "each element's outermost atom lies at a depth of 0.0 Å for O and 0.9 Å for Hf", "hse06_gap_eV": 6.3, "r2scan_rvv10_gap_without_spin_orbit_coupling_eV": 5.16, "spin_orbit_coupling_included": true, "bare_ionisation_energy_eV": 9.08, "bare_electron_affinity_eV": 2.77}, "film": {"formula": "MgGeP2", "space_group": "I-42d", "lattice_lengths_A": [5.746, 5.746, 10.588], "face": "(001)", "cells_in_the_ending": 1, "outer_planes_before_relaxing": "P, MgGe at 1.3 Å, P₂ at 2.6 Å (the cut goes through a plane of P₂, and leaves it partly filled, with P)", "on_the_relaxed_bare_face": "each element's outermost atom lies at a depth of 0.0 Å for P, 0.8 Å for Mg and 1.1 Å for Ge", "note": "The lattice lengths are the unstrained crystal's, and the bare levels the strained film's.", "hse06_gap_eV": 2.09, "r2scan_rvv10_gap_without_spin_orbit_coupling_eV": 1.67, "spin_orbit_coupling_included": true, "bare_ionisation_energy_eV": 5.51, "bare_electron_affinity_eV": 3.43}, "fit": "2 cells of MgGeP₂(001) on 5 of HfO₂(001), with [110] along [120], in 63.5 Å² and 161 atoms; the film is strained by −1.9% and −1.9% in the plane and +2.6% along its normal", "values": {"valence_offset_eV": 3.29, "conduction_offset_eV": -0.93, "work_of_separation_J_per_m2": 1.5, "shortest_distance_across_A": 1.86, "interface_dipole_eV": -0.28, "alignment": "straddling (type I), with the lower conduction edge in MgGeP₂ and the higher valence edge in MgGeP₂"}, "standard_errors": {}, "definitions": {"valence_offset_eV": "The film's valence edge less the substrate's.", "conduction_offset_eV": "The film's conduction edge less the substrate's.", "work_of_separation_J_per_m2": "The energy to part the interface into two relaxed slabs, with the film still strained.", "shortest_distance_across_A": "The shortest distance between an atom of the substrate and one of the film.", "interface_dipole_eV": "How far joining raises the film's levels against the substrate's, from where a common vacuum level puts them."}, "search": ["the learned potential PET-MAD, with D3's dispersion, relaxed 32 placings, and has a work of separation of 1.50 J/m² for this one", "HfO₂ ends, before relaxing and in one cell of its face, in O, Hf at 1.0 Å, O at 2.1 Å, O at 2.6 Å", "MgGeP₂ ends, before relaxing and in one cell of its face, in P, MgGe at 1.3 Å, P₂ at 2.6 Å (the cut goes through a plane of P₂, and leaves it partly filled, with P)"], "other_endings": [], "bonding": "shortest distance across 1.86 Å (Ge–O, the film's atom first); contacts within 1.17 times their covalent radii and 0.7 Å of both atoms' shortest: Ge–O 1.6 per nm² at 1.86 Å, Mg–O 6.3 per nm² at 1.95–2.12 Å, P–Hf 4.7 per nm² at 2.54–2.90 Å, Ge–Hf 1.6 per nm² at 3.02 Å", "structure": {"cell_A": [[3.564, 7.128, 0.0], [-7.128, 3.564, 0.0], [0.0, 0.0, 50.4]], "symbols": "O Hf O O Hf O O Hf O O Hf O O Hf O O Hf O O Hf O O Hf O O Hf O O Hf O O Hf O O Hf O O Hf O O Hf O O Hf O O Hf O O Hf O O Hf O O Hf O O Hf O O Hf O O Hf O O Hf O O Hf O O Hf O O Hf O O Hf O O Hf O O Hf O O Hf O O Hf O O Hf O O Hf O O Hf O O Hf O P Mg Ge P P Mg Ge P P Mg Ge P P Mg Ge P P Mg Ge P P Mg Ge P P Mg Ge P P Mg Ge P P Mg Ge P P Mg Ge P P Mg Ge P P Mg Ge P P Mg Ge P P Mg Ge P", "substrate_atoms": 105, "positions_from_the_learned_potential_A": [[-1.81, 3.57, 6.64], [-1.8, 5.35, 7.59], [-3.59, 5.36, 8.52], [-1.8, 3.57, 9.25], [-3.59, 3.56, 10.22], [-3.57, 5.35, 11.22], [-1.78, 3.56, 11.82], [-1.78, 5.35, 12.83], [-3.56, 5.35, 13.87], [-1.78, 3.56, 14.37], [-3.56, 3.56, 15.41], [-3.56, 5.35, 16.45], [-1.78, 3.56, 16.95], [-1.78, 5.35, 17.99], [-3.56, 5.42, 19.04], [-1.78, 3.7, 19.66], [-3.58, 3.58, 20.57], [-3.75, 5.4, 21.62], [-2.04, 3.55, 22.4], [-2.21, 5.34, 23.25], [-3.98, 5.27, 24.28], [-1.81, 7.14, 6.64], [-1.8, 8.92, 7.59], [-3.59, 8.92, 8.52], [-1.8, 7.14, 9.25], [-3.59, 7.13, 10.22], [-3.57, 8.91, 11.22], [-1.78, 7.13, 11.82], [-1.78, 8.91, 12.83], [-3.56, 8.91, 13.87], [-1.78, 7.13, 14.37], [-3.56, 7.13, 15.41], [-3.56, 8.91, 16.45], [-1.78, 7.13, 16.95], [-1.78, 8.91, 17.99], [-3.57, 8.99, 19.03], [-1.75, 7.22, 19.52], [-3.5, 7.17, 20.55], [-3.5, 8.92, 21.57], [-1.93, 7.05, 22.11], [-1.75, 8.88, 22.95], [1.73, 7.07, 24.98], [-5.37, 3.57, 6.64], [-5.37, 5.35, 7.59], [-0.02, 1.79, 8.52], [-5.37, 3.57, 9.25], [3.54, 7.13, 10.22], [-0.0, 1.78, 11.22], [-5.34, 3.56, 11.82], [-5.35, 5.35, 12.83], [0.0, 1.78, 13.87], [-5.35, 3.56, 14.37], [0.0, 0.0, 15.41], [0.0, 1.78, 16.45], [-5.35, 3.56, 16.95], [-5.35, 5.35, 17.99], [-0.01, 1.9, 19.02], [-5.38, 3.67, 19.6], [3.54, 7.11, 20.58], [-0.16, 1.81, 21.59], [-5.47, 3.61, 22.24], [-5.61, 5.43, 23.09], [-0.1, 1.84, 24.19], [1.76, 3.57, 6.64], [1.76, 5.35, 7.59], [-0.02, 5.36, 8.52], [1.76, 3.57, 9.25], [-0.02, 3.56, 10.22], [-0.0, 5.35, 11.22], [-5.34, 7.13, 11.82], [1.78, 5.35, 12.83], [-0.0, 5.35, 13.87], [1.78, 3.56, 14.37], [0.0, 3.56, 15.41], [-0.0, 5.35, 16.45], [1.78, 3.56, 16.95], [1.78, 5.35, 17.99], [0.01, 5.4, 19.06], [1.79, 3.65, 19.62], [0.03, 3.6, 20.59], [-0.15, 5.33, 21.67], [1.56, 3.72, 22.36], [1.25, 5.45, 23.48], [-0.55, 6.06, 24.15], [1.76, 7.14, 6.64], [-1.8, 1.79, 7.59], [-0.02, 8.92, 8.52], [1.76, 7.14, 9.25], [-0.02, 7.13, 10.22], [-0.0, 8.91, 11.22], [1.78, 7.13, 11.82], [-1.78, 1.78, 12.83], [-3.56, 1.78, 13.87], [1.78, 7.13, 14.37], [0.0, 7.13, 15.41], [-3.56, 1.78, 16.45], [1.78, 7.13, 16.95], [-1.78, 1.78, 17.99], [-3.56, 1.98, 18.99], [1.75, 7.21, 19.58], [-0.01, 7.04, 20.6], [-0.11, 8.87, 21.53], [1.69, 7.04, 22.25], [-1.83, 1.68, 23.25], [-0.1, 8.91, 24.13], [-1.96, 6.85, 43.76], [-2.03, 4.68, 42.53], [1.01, 2.25, 42.1], [-0.35, 3.67, 40.93], [-4.14, 5.2, 41.07], [-1.44, 1.77, 39.67], [0.43, 5.36, 39.55], [-3.2, 2.82, 38.22], [-1.35, 6.12, 38.27], [1.3, 2.68, 36.89], [-2.26, 4.46, 36.89], [-3.89, 5.41, 35.53], [-0.63, 3.52, 35.53], [0.41, 5.36, 34.17], [-1.37, 1.79, 34.18], [-1.43, 6.4, 32.81], [-3.1, 2.53, 32.81], [-2.26, 4.46, 31.46], [1.3, 2.68, 31.46], [-0.36, 3.6, 30.12], [-4.19, 5.29, 30.05], [-1.2, 1.75, 28.65], [0.17, 5.48, 28.86], [-3.04, 2.61, 27.24], [-1.5, 6.12, 27.32], [-4.39, 5.88, 26.08], [-1.64, 4.16, 26.01], [0.78, 3.9, 25.82], [-0.17, 1.51, 43.76], [-3.81, 10.02, 42.53], [-0.77, 7.6, 42.1], [-2.13, 9.02, 40.93], [1.21, 6.98, 41.07], [-3.22, 7.11, 39.67], [-4.91, 3.58, 39.55], [2.15, 4.6, 38.22], [-6.7, 4.33, 38.27], [-0.48, 8.03, 36.89], [3.08, 6.25, 36.89], [1.46, 7.19, 35.53], [-2.41, 8.87, 35.53], [-4.93, 3.57, 34.17], [-3.15, 7.14, 34.18], [0.36, 1.05, 32.81], [-4.88, 7.88, 32.81], [3.09, 6.25, 31.46], [-0.48, 8.03, 31.46], [-2.08, 8.99, 30.09], [1.16, 7.13, 30.12], [-3.26, 7.23, 28.77], [-4.74, 3.44, 28.66], [1.91, 4.87, 27.45], [-6.34, 4.42, 27.27], [-0.18, 7.56, 25.59], [3.08, 6.43, 26.08], [-3.38, 8.26, 24.82]], "relaxed_positions_A": [[-1.81, 3.57, 6.64], [-1.8, 5.35, 7.59], [-3.59, 5.36, 8.52], [-1.8, 3.57, 9.25], [-3.59, 3.56, 10.22], [-3.57, 5.35, 11.22], [-1.78, 3.56, 11.82], [-1.78, 5.35, 12.83], [-3.56, 5.35, 13.87], [-1.78, 3.56, 14.37], [-3.56, 3.56, 15.41], [-3.56, 5.35, 16.45], [-1.78, 3.56, 16.95], [-1.78, 5.35, 17.99], [-3.56, 5.38, 19.01], [-1.78, 3.65, 19.63], [-3.58, 3.59, 20.58], [-3.74, 5.4, 21.6], [-2.01, 3.55, 22.38], [-2.2, 5.33, 23.26], [-3.98, 5.25, 24.26], [-1.81, 7.14, 6.64], [-1.8, 8.92, 7.59], [-3.59, 8.92, 8.52], [-1.8, 7.14, 9.25], [-3.59, 7.13, 10.22], [-3.57, 8.91, 11.22], [-1.78, 7.13, 11.82], [-1.78, 8.91, 12.83], [-3.56, 8.91, 13.87], [-1.78, 7.13, 14.37], [-3.56, 7.13, 15.41], [-3.56, 8.91, 16.45], [-1.78, 7.13, 16.95], [-1.78, 8.91, 17.99], [-3.57, 8.95, 19.0], [-1.76, 7.18, 19.51], [-3.51, 7.18, 20.56], [-3.5, 8.93, 21.54], [-1.94, 7.06, 22.1], [-1.74, 8.88, 22.94], [1.74, 7.08, 24.95], [-5.37, 3.57, 6.64], [-5.37, 5.35, 7.59], [-0.02, 1.79, 8.52], [-5.37, 3.57, 9.25], [3.54, 7.13, 10.22], [-0.0, 1.78, 11.22], [-5.34, 3.56, 11.82], [-5.35, 5.35, 12.83], [0.0, 1.78, 13.87], [-5.35, 3.56, 14.37], [0.0, 0.0, 15.41], [0.0, 1.78, 16.45], [-5.35, 3.56, 16.95], [-5.35, 5.35, 17.99], [-0.01, 1.85, 19.0], [-5.38, 3.63, 19.57], [3.54, 7.12, 20.58], [-0.14, 1.81, 21.57], [-5.44, 3.61, 22.2], [-5.59, 5.43, 23.08], [-0.07, 1.75, 24.17], [1.76, 3.57, 6.64], [1.76, 5.35, 7.59], [-0.02, 5.36, 8.52], [1.76, 3.57, 9.25], [-0.02, 3.56, 10.22], [-0.0, 5.35, 11.22], [-5.34, 7.13, 11.82], [1.78, 5.35, 12.83], [0.0, 5.35, 13.87], [1.78, 3.56, 14.37], [0.0, 3.56, 15.41], [0.0, 5.35, 16.45], [1.78, 3.56, 16.95], [1.78, 5.35, 17.99], [0.01, 5.37, 19.04], [1.78, 3.61, 19.6], [0.03, 3.61, 20.6], [-0.16, 5.33, 21.65], [1.56, 3.72, 22.34], [1.26, 5.46, 23.49], [-0.54, 6.09, 24.1], [1.76, 7.14, 6.64], [-1.8, 1.79, 7.59], [-0.02, 8.92, 8.52], [1.76, 7.14, 9.25], [-0.02, 7.13, 10.22], [-0.0, 8.91, 11.22], [1.78, 7.13, 11.82], [-1.78, 1.78, 12.83], [-3.56, 1.78, 13.87], [1.78, 7.13, 14.37], [0.0, 7.13, 15.41], [-3.56, 1.78, 16.45], [1.78, 7.13, 16.95], [-1.78, 1.78, 17.99], [-3.56, 1.92, 18.98], [1.76, 7.17, 19.56], [-0.0, 7.05, 20.6], [-0.11, 8.88, 21.5], [1.68, 7.06, 22.21], [-1.82, 1.67, 23.26], [-0.1, 8.9, 24.1], [-1.95, 6.83, 43.75], [-2.02, 4.65, 42.53], [1.01, 2.22, 42.1], [-0.34, 3.65, 40.93], [-4.14, 5.17, 41.06], [-1.43, 1.74, 39.67], [0.44, 5.34, 39.55], [-3.19, 2.79, 38.22], [-1.35, 6.09, 38.27], [1.31, 2.66, 36.88], [-2.26, 4.44, 36.89], [-3.88, 5.38, 35.52], [-0.63, 3.5, 35.52], [0.42, 5.33, 34.16], [-1.37, 1.77, 34.17], [-1.42, 6.37, 32.81], [-3.09, 2.5, 32.81], [-2.26, 4.44, 31.45], [1.31, 2.65, 31.45], [-0.36, 3.58, 30.1], [-4.17, 5.26, 30.04], [-1.22, 1.73, 28.65], [0.17, 5.45, 28.83], [-3.06, 2.58, 27.2], [-1.49, 6.09, 27.27], [-4.42, 5.81, 26.08], [-1.62, 4.12, 25.97], [0.8, 3.88, 25.78], [-0.17, 1.48, 43.75], [-3.81, 10.0, 42.53], [-0.77, 7.57, 42.1], [-2.12, 8.99, 40.93], [1.21, 6.95, 41.06], [-3.22, 7.09, 39.67], [-4.91, 3.55, 39.55], [2.15, 4.57, 38.22], [-6.69, 4.31, 38.27], [-0.47, 8.0, 36.88], [3.09, 6.22, 36.89], [1.46, 7.16, 35.52], [-2.41, 8.84, 35.52], [-4.93, 3.55, 34.16], [-3.15, 7.11, 34.17], [0.36, 1.02, 32.81], [-4.87, 7.85, 32.81], [3.09, 6.22, 31.45], [-0.47, 8.0, 31.45], [-2.09, 8.95, 30.08], [1.17, 7.09, 30.11], [-3.26, 7.2, 28.73], [-4.73, 3.41, 28.65], [1.91, 4.87, 27.39], [-6.34, 4.42, 27.29], [-0.18, 7.57, 25.58], [3.09, 6.45, 26.06], [-3.38, 8.28, 24.78]], "largest_force_eV_per_A": 0.018}, "notes_on_the_results": {"warnings": ["Alone, the slab of MgGeP₂ has states deep in its gap, as a face that isn't fully reconstructed does. Its bare levels, the dipole and the work may therefore be far from a real surface's, and so may the line-up where the crystals hardly bond.", "The joined cell has rearranged, moving an atom of O in HfO₂ by 2.6 Å and an atom of P in MgGeP₂ by 1.9 Å, and another search could end elsewhere.", "Alone, the slab of MgGeP₂ has rearranged, moving an atom of P by 1.5 Å, much as in the joined cell. Its bare levels are that slab's, and the work is measured against it."]}, "run_times": ["structure search with the learned potential PET-MAD and D3 (161 atoms): 547 s on 16 vCPUs (AMD EPYC).", "r²SCAN+rVV10 potentials and edges of a bulk crystal in our DFT code, 2 runs (6 to 8 atoms): 4 to 5 s each on 16 vCPUs (AMD EPYC).", "HSE06 band edges of a bulk crystal in our DFT code, 2 runs (6 to 8 atoms): 7 to 10 s each on 16 vCPUs (AMD EPYC).", "r²SCAN+rVV10 relaxation of a slab in our DFT code, 3 runs (56 to 161 atoms): 42 to 710 s each on 16 vCPUs (AMD EPYC, Intel Xeon).", "r²SCAN+rVV10 single point of a slab in our DFT code, 3 runs (56 to 161 atoms): 107 to 524 s each on 16 vCPUs (Intel Xeon)."]}